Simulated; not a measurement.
{"material": "perovskite GdScO₃, stress-free", "wanted": "its energy against competing phases", "series": ["perovskite AScO₃, stress-free: A changes", "perovskite GdMO₃, stress-free: M changes"], "method": "Plane-wave PAW DFT in VASP 6.6.1 (a patched build, r10), at 0 K and without spin, in a neutral periodic cell, Gd₄Sc₄O₁₂. It has a cutoff of 600 eV, mostly the GW potentials, a correction for Pulay stress, and 16 k-points, moved a quarter of a step off Γ. The 4f shell of Gd is held in the core. The learned potential PET-MAD searched for distortions from 34 shaken starts, and PBEsol relaxed its lowest minimum. Each functional relaxed the atoms and the lattice itself, and went on downhill wherever a vibration at Γ was unstable, alone or with a strain, whose stiffness was taken from the learned potential. So only distortions with this cell's period were tried. Each other phase has its own search and relaxations, in a cell and on a k-mesh of its own. The ilmenite-type and 4H hexagonal cells had no test of their vibrations in DFT. HSE06's energies are for the r²SCAN+rVV10 structures, as PBEsol's on a fine k-mesh plus the hybrid's change from it on a coarse one.", "definitions": "A formula unit is that of the undoped host, GdScO₃, with its share of any added or missing atoms. Energies have no zero-point or thermal part, and no surfaces. A cell's framework is the bonds of the cations on Sc's sites, up to 1.3 times each one's mean length. The cell counts as its phase while it keeps most of the ideal framework's bonds, gains few others, and keeps roughly its shape, so it may be tilted, distorted, or rebuilt around a dopant. Coordinations are Hoppe's effective ones.", "known_errors": ["These energies have no check against measurements for such oxides.", "In four cases, finer k-meshes moved these energies by up to 1.5 meV per formula unit (6% of that difference), and HSE06's by up to 4 meV (1% of that one).", "The learned potential slightly favours polar forms. Of the first 135 cells that were searched again from another seed, two ended lower, by 1 and 4 meV per formula unit. "], "the ilmenite-type phase's energy over the perovskite one's, in meV per formula unit": {"r²SCAN+rVV10": 404.4, "PBEsol": 343.8, "LDA": 407.5, "HSE06": 286.6, "methods_agree_on_the_sign": "yes"}, "the 4H hexagonal phase's energy over the perovskite one's, in meV per formula unit": {"r²SCAN+rVV10": 584.1, "PBEsol": 510.8, "LDA": 585.8, "HSE06": 471.3, "methods_agree_on_the_sign": "yes"}, "each_phase_in_r²SCAN+rVV10": {"perovskite": {"space_group": "Pnma", "a_b_c_A": [3.952, 3.952, 3.949], "volume_per_formula_unit_A3": 61.59, "mean_bond_A_and_coordination": {"Gd": [2.358, 6.0], "Sc": [2.094, 6.0]}, "framework's_bonds": {"ideal": 24, "lost": 0, "new": 0}, "largest_shift_from_an_ideal_site_A": 0.73, "HSE06_gap_eV": 6.33}, "ilmenite-type": {"space_group": "R-3", "a_b_c_A": [5.563, 5.563, 14.742], "volume_per_formula_unit_A3": 65.84, "mean_bond_A_and_coordination": {"Gd": [2.294, 5.8], "Sc": [2.126, 5.9]}, "framework's_bonds": {"ideal": 12, "lost": 0, "new": 0}, "largest_shift_from_an_ideal_site_A": 0.12, "HSE06_gap_eV": 6.04}, "4H hexagonal": {"space_group": "P31c", "a_b_c_A": [5.566, 5.566, 9.988], "volume_per_formula_unit_A3": 66.98, "mean_bond_A_and_coordination": {"Gd": [2.319, 5.7], "Sc": [2.1, 5.7]}, "framework's_bonds": {"ideal": 24, "lost": 0, "new": 0}, "largest_shift_from_an_ideal_site_A": 1.11, "HSE06_gap_eV": 5.62}}, "run_times": ["a search with the learned potential PET-MAD, 3 runs (10 to 20 atoms): 32 to 101 s each on 16 vCPUs (AMD EPYC).", "PBEsol relaxation in VASP, 6 runs (10 to 20 atoms): 20 to 156 s each on 16 vCPUs (AMD EPYC, Intel Xeon).", "PBEsol forces on displaced atoms in VASP, 2 runs (20 atoms): 618 to 713 s each on 16 vCPUs (AMD EPYC).", "r²SCAN+rVV10 relaxation in VASP, 3 runs (10 to 20 atoms): 221 to 675 s each on 16 vCPUs (AMD EPYC).", "PBEsol permittivity and Born charges by perturbation theory in VASP, 2 runs (20 atoms): 843 to 1,264 s each on 16 vCPUs (AMD EPYC).", "r²SCAN+rVV10 forces on displaced atoms in VASP, 2 runs (20 atoms): 644 to 754 s each on 16 vCPUs (AMD EPYC, Intel Xeon).", "r²SCAN+rVV10 relaxation under constant forces in VASP (20 atoms): 1,115 s on 16 vCPUs (AMD EPYC).", "r²SCAN+rVV10 levels on a fine mesh in VASP (20 atoms): 315 s on 16 vCPUs (AMD EPYC).", "PBEsol relaxation under constant forces in VASP (20 atoms): 189 s on 16 vCPUs (AMD EPYC).", "PBEsol levels on a fine mesh in VASP, 4 runs (10 to 20 atoms): 40 to 187 s each on 16 vCPUs (AMD EPYC, Intel Xeon).", "LDA relaxation in VASP, 3 runs (10 to 20 atoms): 40 to 166 s each on 16 vCPUs (AMD EPYC).", "LDA forces on displaced atoms in VASP (20 atoms): 443 s on 16 vCPUs (AMD EPYC).", "LDA permittivity and Born charges by perturbation theory in VASP (20 atoms): 787 s on 16 vCPUs (AMD EPYC).", "LDA relaxation under constant forces in VASP (20 atoms): 99 s on 16 vCPUs (Intel Xeon).", "LDA levels on a fine mesh in VASP (20 atoms): 108 s on 16 vCPUs (Intel Xeon).", "HSE06 single point in VASP, 3 runs (10 to 20 atoms): 487 to 567 s each on 32 vCPUs (AMD EPYC).", "dielectric-dependent hybrid single point in VASP (20 atoms): 383 s on 32 vCPUs (AMD EPYC).", "r²SCAN+rVV10 permittivity and Born charges in finite fields in VASP (20 atoms): 1,550 s on 32 vCPUs (AMD EPYC)."]}